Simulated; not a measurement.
{"material": "Pmc2₁ ScAlN₂(110) [wurtzite (10-10)] on F-43m AlP(110)", "family": "junctions of semiconductors and insulators", "design": {"substrate": "AlP", "film": "ScAlN2", "fit": 1}, "method": "One abrupt interface between two stoichiometric slabs in vacuum, at 0 K, with the film strained to the substrate. Indices are on the axes of each space group's standard setting. Each crystal was relaxed beforehand in r²SCAN+rVV10 in VASP. The learned potential PET-MAD ranked its faces and endings, and with D3 chose the arrangement, and but for magnetic metals and some other magnets set the film's thinning and inner displacements and each slab's far face, which DFT holds as they are. r²SCAN+rVV10 in our DFT code (PAW, 480 eV, dipole correction) relaxed up to 6 Å on each side of the interface, and the same atoms of each slab alone, for up to three pairs of endings. The values are those of the pair with the highest work of separation less the cost of its two cuts, which is the potential's less what the bare slabs gain in DFT. Band edges are those of the unstrained bulk crystals in HSE06, plus any spin–orbit shift from r²SCAN in VASP, lined up by the atoms' potentials in each slab's middle, and followed to the interface along any field there.", "check_against_measurements": {"summary": "The valence offsets were compared with published measurements on 103 pairs, whatever face was measured, and the conduction offsets on 40, many of them derived from measured gaps. They were 0.91 and 0.93 eV off (root mean square). Half of the valence offsets were within 0.38 eV, but 19 missed by over 1 eV, and the worst by 3.9 eV. Sorted afterwards, those with a face that is said to be made neutral by a partly filled plane, or with a warning of a field, did no better than predicting no change, and those with a gap of over 6 eV were about 1.2 eV off. The work and the dipole are unchecked. About a fifth of the library was added after this comparison: most of its magnets, ordered alloys and semimetals, every crystal of over 24 atoms, and those with Pr, Nd or a noble gas.", "properties": {"valence offset": {"bar": "missed, with a mean error in a change of 0.92 eV, against a bar of 0.35 and 1.76 for predicting no change", "least_change_taken_as_resolved": "0.95 eV"}, "conduction offset": {"bar": "missed, with a mean error in a change of 0.70 eV, against a bar of 0.35 and 1.42 for predicting no change", "least_change_taken_as_resolved": "0.95 eV"}}}, "known_limit": "Our DFT code often warns that a k-mesh, which is shifted off Γ, lacks the crystal's symmetry. For 107 bulk crystals with that warning, the HSE06 gaps were within 0.1 eV of VASP's. Its effect on the slabs is untested.", "warnings": ["ScAlN₂ is a small ordered cell, which stands for a crystal whose mixed atoms are usually disordered. Its gap and band edges may differ from a random one's by a few tenths of an eV.", "Nothing tests how far the two crystals would react in time, or whether this interface could be grown. Other faces, endings or oxygen contents can give very different values."], "caution": "Some of these results are doubtful; see the notes after them.", "substrate": {"formula": "AlP", "space_group": "F-43m", "lattice_lengths_A": [5.464, 5.464, 5.464], "face": "(110)", "cells_in_the_ending": 1, "outer_planes_before_relaxing": "AlP, AlP at 1.9 Å", "on_the_relaxed_bare_face": "each element's outermost atom lies at a depth of 0.0 Å for P and 0.6 Å for Al", "hse06_gap_eV": 2.27, "r2scan_rvv10_gap_without_spin_orbit_coupling_eV": 1.86, "spin_orbit_coupling_included": false, "bare_ionisation_energy_eV": 6.28, "bare_electron_affinity_eV": 4.02}, "film": {"formula": "ScAlN2", "space_group": "Pmc2_1", "lattice_lengths_A": [3.322, 5.916, 4.934], "face": "(110)", "cells_in_the_ending": 1, "outer_planes_before_relaxing": "ScAlN₂, ScAlN₂ at 1.0 Å, ScAlN₂ at 3.0 Å", "on_the_relaxed_bare_face": "each element's outermost atom lies at a depth of 0.0 Å for Sc, 0.1 Å for N and 0.5 Å for Al", "note": "The lattice lengths are the unstrained crystal's, and the bare levels the strained film's.", "hse06_gap_eV": 4.21, "r2scan_rvv10_gap_without_spin_orbit_coupling_eV": 3.37, "spin_orbit_coupling_included": false, "bare_ionisation_energy_eV": 5.25, "bare_electron_affinity_eV": 1.04}, "fit": "2 cells of ScAlN₂(110) on 3 of AlP(110), with [1-10] along [1-1-2], in 63.3 Å² and 172 atoms; the film is strained by −1.4% and −4.1% in the plane and +3.1% along its normal", "values": {"valence_offset_eV": -1.2, "conduction_offset_eV": 0.75, "work_of_separation_J_per_m2": 1.41, "shortest_distance_across_A": 1.75, "interface_dipole_eV": -2.23, "alignment": "straddling (type I), with the lower conduction edge in AlP and the higher valence edge in AlP"}, "standard_errors": {}, "definitions": {"valence_offset_eV": "The film's valence edge less the substrate's.", "conduction_offset_eV": "The film's conduction edge less the substrate's.", "work_of_separation_J_per_m2": "The energy to part the interface into two relaxed slabs, with the film still strained.", "shortest_distance_across_A": "The shortest distance between an atom of the substrate and one of the film.", "interface_dipole_eV": "How far joining raises the film's levels against the substrate's, from where a common vacuum level puts them."}, "search": ["the learned potential PET-MAD, with D3's dispersion, relaxed 32 placings, and has a work of separation of 1.53 J/m² for this one", "AlP ends, before relaxing and in one cell of its face, in AlP, AlP at 1.9 Å", "ScAlN₂ ends, before relaxing and in one cell of its face, in ScAlN₂, ScAlN₂ at 1.0 Å, ScAlN₂ at 3.0 Å", "ScAlN₂'s indices are on its ordered cell's axes, and its (110) is the (10-10) face of its parent wurtzite"], "other_endings": [], "bonding": "shortest distance across 1.75 Å (N–P, the film's atom first); contacts within 1.17 times their covalent radii and 0.7 Å of both atoms' shortest: N–P 1.6 per nm² at 1.75 Å, N–Al 3.2 per nm² at 1.88–1.92 Å, Al–P 3.2 per nm² at 2.41–2.59 Å, Sc–P 1.6 per nm² at 2.77 Å, Sc–Al 1.6 per nm² at 2.98 Å", "structure": {"cell_A": [[3.863, 5.464, 0.0], [-7.727, 5.464, 0.0], [0.0, 0.0, 51.84]], "symbols": "Al P Al P Al P Al P Al P Al P Al P Al P Al P Al P Al P Al P Al P Al P Al P Al P Al P Al P Al P Al P Al P Al P Al P Al P Al P Al P Al P Al P Al P Al P N Sc Al N N Al Sc N N Sc Al N N Al Sc N N Sc Al N N Al Sc N N Sc Al N N Al Sc N N Sc Al N N Al Sc N N Sc Al N N Al Sc N N Sc Al N N Al Sc N N Sc Al N N Al Sc N N Sc Al N N Al Sc N N Sc Al N N Al Sc N N Sc Al N N Al Sc N N Sc Al N N Al Sc N N Sc Al N N Al Sc N N Sc Al N N Al Sc N", "substrate_atoms": 60, "positions_from_the_learned_potential_A": [[-1.94, 7.79, 7.33], [-3.87, 6.69, 6.72], [-3.86, 5.47, 8.75], [-1.93, 9.56, 8.84], [-1.93, 8.18, 10.78], [-3.86, 6.81, 10.74], [-3.86, 5.46, 12.69], [-5.8, 4.1, 12.69], [-1.93, 8.2, 14.62], [-3.86, 6.83, 14.62], [-3.86, 5.46, 16.55], [-5.8, 4.1, 16.55], [-1.93, 8.2, 18.48], [-3.86, 6.83, 18.48], [-3.81, 5.43, 20.36], [-5.76, 4.1, 20.54], [-1.77, 8.1, 22.45], [-3.79, 6.9, 22.21], [-3.87, 5.88, 24.27], [-5.69, 4.24, 24.36], [-5.8, 7.79, 7.33], [-0.0, 1.22, 6.72], [-0.0, 0.0, 8.75], [1.93, 4.1, 8.84], [-5.79, 8.18, 10.78], [0.0, 1.34, 10.74], [0.0, 0.0, 12.69], [1.93, 4.1, 12.69], [1.93, 2.73, 14.62], [0.0, 1.37, 14.62], [0.0, 0.0, 16.55], [1.93, 4.1, 16.55], [1.93, 2.73, 18.48], [-0.0, 1.37, 18.48], [-0.01, 0.02, 20.34], [1.91, 4.14, 20.36], [-5.8, 8.07, 22.1], [-0.07, 1.39, 22.31], [-3.75, 10.13, 23.03], [2.14, 3.72, 24.09], [-1.94, 2.33, 7.33], [-0.0, 6.69, 6.72], [-0.0, 5.47, 8.75], [-1.93, 4.1, 8.84], [-1.93, 2.72, 10.78], [0.0, 6.81, 10.74], [-0.0, 5.46, 12.69], [-1.93, 4.1, 12.69], [-1.93, 2.73, 14.62], [0.0, 6.83, 14.62], [-0.0, 5.46, 16.55], [-1.93, 4.1, 16.55], [-1.93, 2.73, 18.48], [0.0, 6.83, 18.48], [-0.02, 5.5, 20.47], [-1.92, 4.06, 20.42], [-2.04, 2.71, 22.33], [0.06, 6.64, 22.63], [0.1, 4.74, 24.39], [-2.21, 4.21, 24.13], [-0.57, 7.28, 45.02], [-2.27, 8.41, 45.12], [-4.07, 5.55, 44.57], [-2.69, 4.47, 44.94], [-5.51, 4.59, 44.11], [-7.09, 5.64, 44.1], [-1.36, 5.67, 43.99], [-3.44, 7.15, 43.87], [-3.47, 3.05, 42.12], [-5.3, 4.24, 42.06], [-3.24, 6.89, 41.94], [-1.77, 5.72, 41.94], [-4.56, 5.87, 41.13], [-6.16, 6.9, 41.07], [-0.49, 6.94, 40.96], [-2.59, 8.37, 40.91], [-2.56, 4.3, 39.14], [-4.37, 5.52, 39.1], [-2.37, 8.15, 39.01], [-0.89, 6.98, 38.96], [-3.66, 7.15, 38.13], [-5.25, 8.17, 38.07], [-3.45, 2.73, 37.98], [-5.56, 4.17, 37.95], [-1.64, 5.61, 36.15], [-3.44, 6.83, 36.12], [-5.31, 4.0, 36.02], [-3.83, 2.83, 35.97], [-2.73, 8.46, 35.14], [-4.33, 9.47, 35.09], [-2.52, 4.04, 34.99], [-4.63, 5.48, 34.96], [-0.71, 6.91, 33.16], [-2.52, 8.14, 33.13], [-4.38, 5.31, 33.04], [-2.9, 4.14, 32.98], [-5.67, 4.31, 32.16], [-7.27, 5.32, 32.1], [-1.6, 5.35, 32.01], [-3.71, 6.79, 31.98], [-3.7, 2.72, 30.19], [-5.49, 3.95, 30.17], [-3.49, 6.57, 30.06], [-1.99, 5.42, 29.97], [-4.8, 5.58, 29.16], [-6.39, 6.6, 29.15], [-0.73, 6.68, 28.99], [-2.8, 8.03, 28.91], [-2.87, 3.96, 27.3], [-4.69, 5.22, 27.19], [-2.63, 7.81, 26.96], [-1.1, 6.75, 26.87], [-3.91, 6.77, 25.93], [-5.42, 7.9, 26.2], [0.44, 7.87, 25.95], [-2.08, 9.37, 26.02], [-4.44, 10.01, 45.02], [1.59, 5.68, 45.12], [-0.2, 2.82, 44.57], [1.17, 1.74, 44.94], [-1.65, 1.85, 44.11], [-3.23, 2.91, 44.1], [-5.22, 8.4, 43.99], [0.42, 4.42, 43.87], [-7.34, 5.78, 42.12], [-1.43, 1.51, 42.06], [0.62, 4.16, 41.94], [2.09, 2.99, 41.94], [-0.7, 3.14, 41.13], [-2.3, 4.17, 41.07], [-4.35, 9.67, 40.96], [1.27, 5.64, 40.91], [-6.43, 7.03, 39.14], [-0.51, 2.79, 39.1], [1.49, 5.42, 39.01], [2.97, 4.25, 38.96], [0.21, 4.42, 38.13], [-1.39, 5.43, 38.07], [-7.31, 5.46, 37.98], [-1.7, 1.44, 37.95], [-5.5, 8.34, 36.15], [0.42, 4.1, 36.12], [-1.45, 1.26, 36.02], [0.04, 0.1, 35.97], [1.13, 5.73, 35.14], [-0.46, 6.74, 35.09], [-6.39, 6.77, 34.99], [-0.77, 2.75, 34.96], [-4.58, 9.65, 33.16], [1.35, 5.41, 33.13], [-0.52, 2.57, 33.04], [0.96, 1.41, 32.98], [-1.81, 1.58, 32.16], [-3.4, 2.59, 32.1], [-5.46, 8.08, 32.01], [0.16, 4.06, 31.98], [-7.54, 5.45, 30.18], [-1.63, 1.21, 30.17], [0.38, 3.85, 30.09], [1.87, 2.68, 29.99], [-0.9, 2.84, 29.19], [-2.51, 3.83, 29.19], [-4.51, 9.33, 29.07], [1.01, 5.33, 29.05], [-6.61, 6.73, 27.15], [-0.63, 2.55, 27.2], [1.31, 5.16, 27.21], [-4.91, 9.44, 27.07], [0.02, 4.28, 26.21], [-1.66, 5.07, 26.41], [-3.9, 10.78, 25.95], [2.02, 6.61, 26.25]], "relaxed_positions_A": [[-1.94, 7.79, 7.33], [-3.87, 6.69, 6.72], [-3.86, 5.47, 8.75], [-1.93, 9.56, 8.84], [-1.93, 8.18, 10.78], [-3.86, 6.81, 10.74], [-3.86, 5.46, 12.69], [-5.8, 4.1, 12.69], [-1.93, 8.2, 14.62], [-3.86, 6.83, 14.62], [-3.86, 5.46, 16.55], [-5.8, 4.1, 16.55], [-1.93, 8.2, 18.48], [-3.86, 6.83, 18.48], [-3.84, 5.4, 20.38], [-5.79, 4.1, 20.33], [-2.07, 8.27, 22.29], [-3.93, 6.8, 22.28], [-3.88, 6.09, 24.51], [-5.59, 4.36, 24.95], [-5.8, 7.79, 7.33], [-0.0, 1.22, 6.72], [-0.0, 0.0, 8.75], [1.93, 4.1, 8.84], [-5.79, 8.18, 10.78], [0.0, 1.34, 10.74], [0.0, 0.0, 12.69], [1.93, 4.1, 12.69], [1.93, 2.73, 14.62], [0.0, 1.37, 14.62], [0.0, 0.0, 16.55], [1.93, 4.1, 16.55], [1.93, 2.73, 18.48], [0.0, 1.37, 18.48], [-0.01, 0.02, 20.42], [1.89, 4.15, 20.39], [-5.84, 8.12, 22.2], [-0.09, 1.38, 22.41], [-3.49, 10.17, 23.38], [2.14, 3.85, 24.19], [-1.94, 2.33, 7.33], [-0.0, 6.69, 6.72], [-0.0, 5.47, 8.75], [-1.93, 4.1, 8.84], [-1.93, 2.72, 10.78], [0.0, 6.81, 10.74], [0.0, 5.46, 12.69], [-1.93, 4.1, 12.69], [-1.93, 2.73, 14.62], [0.0, 6.83, 14.62], [0.0, 5.46, 16.55], [-1.93, 4.1, 16.55], [-1.93, 2.73, 18.48], [0.0, 6.83, 18.48], [-0.03, 5.55, 20.54], [-1.9, 4.07, 20.45], [-2.07, 2.78, 22.44], [-0.09, 6.83, 22.67], [0.11, 4.97, 24.48], [-2.18, 4.38, 24.26], [-0.6, 7.6, 45.22], [-2.3, 8.73, 45.32], [-4.09, 5.87, 44.78], [-2.72, 4.79, 45.15], [-5.54, 4.9, 44.32], [-7.12, 5.96, 44.31], [-1.39, 5.99, 44.2], [-3.47, 7.47, 44.08], [-3.5, 3.36, 42.32], [-5.32, 4.56, 42.27], [-3.27, 7.21, 42.15], [-1.8, 6.04, 42.15], [-4.59, 6.19, 41.34], [-6.19, 7.22, 41.28], [-0.51, 7.26, 41.17], [-2.62, 8.69, 41.12], [-2.59, 4.61, 39.34], [-4.4, 5.84, 39.31], [-2.4, 8.47, 39.22], [-0.92, 7.3, 39.16], [-3.69, 7.47, 38.34], [-5.28, 8.48, 38.28], [-3.48, 3.05, 38.19], [-5.59, 4.49, 38.16], [-1.67, 5.92, 36.36], [-3.47, 7.15, 36.33], [-5.34, 4.31, 36.23], [-3.86, 3.15, 36.18], [-2.76, 8.78, 35.35], [-4.36, 9.79, 35.3], [-2.55, 4.36, 35.2], [-4.66, 5.8, 35.17], [-0.74, 7.23, 33.37], [-2.55, 8.46, 33.34], [-4.41, 5.62, 33.25], [-2.93, 4.46, 33.19], [-5.7, 4.63, 32.36], [-7.29, 5.64, 32.31], [-1.63, 5.67, 32.22], [-3.73, 7.11, 32.18], [-3.73, 3.04, 30.4], [-5.53, 4.27, 30.35], [-3.51, 6.87, 30.28], [-2.01, 5.72, 30.2], [-4.83, 5.91, 29.4], [-6.41, 6.93, 29.33], [-0.74, 6.97, 29.2], [-2.86, 8.32, 29.2], [-2.85, 4.32, 27.49], [-4.66, 5.61, 27.4], [-2.63, 8.13, 27.27], [-1.09, 7.1, 27.14], [-3.82, 7.12, 26.13], [-5.38, 8.23, 26.34], [0.43, 8.23, 26.13], [-2.19, 9.8, 26.64], [-4.47, 10.33, 45.22], [1.56, 6.0, 45.32], [-0.23, 3.14, 44.78], [1.14, 2.06, 45.15], [-1.68, 2.17, 44.32], [-3.26, 3.23, 44.31], [-5.25, 8.72, 44.2], [0.4, 4.74, 44.08], [-7.36, 6.1, 42.32], [-1.46, 1.83, 42.27], [0.59, 4.48, 42.15], [2.07, 3.31, 42.15], [-0.72, 3.46, 41.34], [-2.33, 4.49, 41.28], [-4.38, 9.99, 41.17], [1.25, 5.96, 41.12], [-6.46, 7.35, 39.34], [-0.53, 3.11, 39.31], [1.46, 5.74, 39.22], [2.95, 4.57, 39.16], [0.18, 4.74, 38.34], [-1.42, 5.75, 38.28], [-7.34, 5.78, 38.19], [-1.72, 1.76, 38.16], [-5.53, 8.66, 36.36], [0.39, 4.42, 36.33], [-1.47, 1.58, 36.23], [0.01, 0.42, 36.18], [1.1, 6.05, 35.35], [-0.49, 7.06, 35.3], [-6.41, 7.09, 35.2], [-0.8, 3.07, 35.17], [-4.6, 9.97, 33.37], [1.32, 5.73, 33.34], [-0.55, 2.89, 33.25], [0.93, 1.73, 33.19], [-1.83, 1.9, 32.36], [-3.43, 2.91, 32.31], [-5.49, 8.4, 32.22], [0.13, 4.38, 32.18], [-7.57, 5.77, 30.39], [-1.65, 1.53, 30.35], [0.35, 4.17, 30.28], [1.84, 3.01, 30.22], [-0.92, 3.16, 29.38], [-2.53, 4.15, 29.37], [-4.56, 9.65, 29.25], [0.98, 5.65, 29.25], [-6.59, 7.14, 27.36], [-0.61, 2.93, 27.35], [1.29, 5.51, 27.38], [-4.97, 9.77, 27.27], [-0.0, 4.68, 26.34], [-1.67, 5.45, 26.55], [-3.86, 11.11, 26.18], [2.04, 6.98, 26.51]], "largest_force_eV_per_A": 0.05}, "notes_on_the_results": {"warnings": ["The joined cell has rearranged, moving an atom of Al in AlP by 1.2 Å, and another search could end elsewhere."]}, "run_times": ["structure search with the learned potential PET-MAD and D3 (172 atoms): 445 s on 16 vCPUs (AMD EPYC).", "r²SCAN+rVV10 potentials and edges of a bulk crystal in our DFT code, 2 runs (2 to 8 atoms): 4 to 12 s each on 16 vCPUs (AMD EPYC).", "HSE06 band edges of a bulk crystal in our DFT code, 2 runs (2 to 8 atoms): 4 to 5 s each on 16 vCPUs (AMD EPYC).", "r²SCAN+rVV10 relaxation of a slab in our DFT code, 3 runs (60 to 172 atoms): 60 to 1,300 s each on 16 vCPUs (AMD EPYC).", "r²SCAN+rVV10 single point of a slab in our DFT code, 3 runs (60 to 172 atoms): 15 to 122 s each on 16 vCPUs (AMD EPYC, Intel Xeon)."]}